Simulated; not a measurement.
{"series": "Core-level shifts of Ge in bixbyite Y₂O₃", "what_changes": "its site, its partner and the charge", "about": "These values are gathered from the members' own records, and the series may have further members that aren't given here. A pair of members is compared in the methods that have both. The methods disagree on it if two put it in opposite orders, each by more than any stated margin, and it's otherwise too close to tell if one is within that margin. Signs are counted likewise. A percentage is null where the mean size is within the margin. Agreement between methods doesn't show that they're right.", "quantities": [{"quantity": "its Ge 2p shift, against the line of Ge_Y(+1) in the same crystal, in eV", "methods_and_checks": ["Each is a ΔSCF shift in VASP, with a whole core hole, on r²SCAN's structure in a cell of 160 sites, and is positive for a higher binding energy. A small v is a vacancy. This method missed its lab check: r²SCAN's shifts of hosts' atoms were a mean 56% off those measured for the same bonds at surfaces, at interfaces and in films, mostly too large at charged defects and too small at neutral ones, and its shifts of guests were 89% off. That of Si–H in silicon had the wrong sign, and no metal's line was checked."], "members": [{"member": "Al_Y–Ge_Y(+1)", "note": "The Ge has 4 O at 1.78 to 1.83 Å. The site of Y that holds Al is of kind 1 of 2, which has 6 O at 2.28 Å in the perfect crystal. The site of Y that holds Ge is of kind 2 of 2, which has 6 O at 2.25 to 2.33 Å in the perfect crystal.", "r²SCAN": -0.18, "HSE06": -0.19, "PBEsol": -0.17}, {"member": "Al_Y–Ge_Y(-1)", "note": "The Ge has 3 O at 1.90 to 2.04 Å. The site of Y that holds Al is of kind 2 of 2, which has 6 O at 2.25 to 2.33 Å in the perfect crystal. The site of Y that holds Ge is of kind 1 of 2, which has 6 O at 2.28 Å in the perfect crystal.", "r²SCAN": -1.99, "HSE06": -2.02, "PBEsol": -1.83}, {"member": "Ca_Y–Ge_Y(0)", "note": "The Ge has 4 O at 1.80 to 1.82 Å. The site of Y that holds Ge is of kind 2 of 2, which has 6 O at 2.25 to 2.33 Å in the perfect crystal. The site of Y that holds Ca is of kind 2 of 2, which has 6 O at 2.25 to 2.33 Å in the perfect crystal.", "r²SCAN": -0.28, "HSE06": -0.3, "PBEsol": -0.27}, {"member": "F_O–Ge_Y(+2)", "note": "The Ge has 4 O at 1.80 to 1.83 Å. The site of Y that holds Ge is of kind 2 of 2, which has 6 O at 2.25 to 2.33 Å in the perfect crystal.", "r²SCAN": 0.27, "HSE06": 0.28, "PBEsol": 0.26}, {"member": "F_O–Ge_Y(-2)", "note": "The Ge has 2 O at 1.96 to 1.99 Å. The site of Y that holds Ge is of kind 2 of 2, which has 6 O at 2.25 to 2.33 Å in the perfect crystal.", "r²SCAN": -3.74, "HSE06": -3.83, "PBEsol": -3.39}, {"member": "F_O–Ge_Y(0)", "note": "The Ge has 3 O at 1.95 to 2.04 Å. The site of Y that holds Ge is of kind 1 of 2, which has 6 O at 2.28 Å in the perfect crystal.", "r²SCAN": -1.49, "HSE06": -1.49, "PBEsol": -1.34}, {"member": "Ge_Y(-1)", "note": "The Ge has 3 O at 2.01 to 2.06 Å. The site of Y that holds Ge is of kind 1 of 2, which has 6 O at 2.28 Å in the perfect crystal.", "r²SCAN": -1.78, "HSE06": -1.77, "PBEsol": -1.62}, {"member": "Ge_Y–Ge_Y(+2)", "note": "The Ge has 4 O at 1.79 to 1.82 Å. The site of Y that holds Ge is of kind 2 of 2, which has 6 O at 2.25 to 2.33 Å in the perfect crystal. The site of Y that holds Ge is of kind 2 of 2, which has 6 O at 2.25 to 2.33 Å in the perfect crystal.", "r²SCAN": 0.08, "HSE06": 0.08, "PBEsol": 0.09}, {"member": "Ge_Y–Ge_Y(-2), its first Ge", "note": "The Ge has 3 O at 1.86 to 2.10 Å. The site of Y that holds Ge is of kind 2 of 2, which has 6 O at 2.25 to 2.33 Å in the perfect crystal. The site of Y that holds Ge is of kind 1 of 2, which has 6 O at 2.28 Å in the perfect crystal.", "r²SCAN": -2.55, "HSE06": -2.58, "PBEsol": -2.37}, {"member": "Ge_Y–Ge_Y(-2), its second Ge", "note": "The Ge has 3 O at 1.91 to 2.03 Å. The site of Y that holds Ge is of kind 2 of 2, which has 6 O at 2.25 to 2.33 Å in the perfect crystal. The site of Y that holds Ge is of kind 1 of 2, which has 6 O at 2.28 Å in the perfect crystal.", "r²SCAN": -2.17, "HSE06": -2.2, "PBEsol": -2.01}, {"member": "Ge_Y–Ge_Y(0), its first Ge", "note": "The Ge has 4 O at 1.77 to 1.82 Å. The site of Y that holds Ge is of kind 2 of 2, which has 6 O at 2.25 to 2.33 Å in the perfect crystal. The site of Y that holds Ge is of kind 1 of 2, which has 6 O at 2.28 Å in the perfect crystal.", "r²SCAN": -0.41, "HSE06": -0.42, "PBEsol": -0.38}, {"member": "Ge_Y–Ge_Y(0), its second Ge", "note": "The Ge has 3 O at 1.91 to 2.04 Å. The site of Y that holds Ge is of kind 2 of 2, which has 6 O at 2.25 to 2.33 Å in the perfect crystal. The site of Y that holds Ge is of kind 1 of 2, which has 6 O at 2.28 Å in the perfect crystal.", "r²SCAN": -1.76, "HSE06": -1.79, "PBEsol": -1.61}, {"member": "Ge_Y–H_i(+2)", "note": "The Ge has 4 O at 1.80 to 1.83 Å. The site of Y that holds Ge is of kind 2 of 2, which has 6 O at 2.25 to 2.33 Å in the perfect crystal.", "r²SCAN": 0.28, "HSE06": 0.29, "PBEsol": 0.27}, {"member": "Ge_Y–H_i(0)", "note": "The Ge has 3 O at 1.89 to 2.00 Å. The site of Y that holds Ge is of kind 1 of 2, which has 6 O at 2.28 Å in the perfect crystal.", "r²SCAN": -1.43, "HSE06": -1.45, "PBEsol": -1.29}, {"member": "Ge_Y–Hf_Y(-2)", "note": "The Ge has 2 O at 2.00 to 2.04 Å. The site of Y that holds Hf is of kind 1 of 2, which has 6 O at 2.28 Å in the perfect crystal. The site of Y that holds Ge is of kind 2 of 2, which has 6 O at 2.25 to 2.33 Å in the perfect crystal.", "r²SCAN": -3.92, "HSE06": -4.01, "PBEsol": -3.55}, {"member": "Ge_Y–Hf_Y(0)", "note": "The Ge has 3 O at 2.00 to 2.05 Å. The site of Y that holds Ge is of kind 1 of 2, which has 6 O at 2.28 Å in the perfect crystal. The site of Y that holds Hf is of kind 2 of 2, which has 6 O at 2.25 to 2.33 Å in the perfect crystal.", "r²SCAN": -1.58, "HSE06": -1.58, "PBEsol": -1.43}, {"member": "Ge_Y–N_O(-2)", "note": "The Ge has 1 N at 1.86 Å and 2 O at 2.23 to 2.40 Å. The site of Y that holds Ge is of kind 1 of 2, which has 6 O at 2.28 Å in the perfect crystal.", "r²SCAN": -2.71, "HSE06": -2.71, "PBEsol": -2.49}, {"member": "Ge_Y–N_O(0)", "note": "The Ge has 1 N at 1.83 Å and 3 O at 1.86 to 1.88 Å. The site of Y that holds Ge is of kind 2 of 2, which has 6 O at 2.25 to 2.33 Å in the perfect crystal.", "r²SCAN": -1.0, "HSE06": -1.03, "PBEsol": -0.92}, {"member": "Ge_Y–O_i(+1)", "note": "The Ge has 5 O at 1.82 to 1.99 Å. The site of Y that holds Ge is of kind 2 of 2, which has 6 O at 2.25 to 2.33 Å in the perfect crystal.", "r²SCAN": 0.05, "HSE06": 0.08, "PBEsol": 0.03}, {"member": "Ge_Y–Si_Y(+2)", "note": "The Ge has 4 O at 1.78 to 1.82 Å. The site of Y that holds Si is of kind 2 of 2, which has 6 O at 2.25 to 2.33 Å in the perfect crystal. The site of Y that holds Ge is of kind 2 of 2, which has 6 O at 2.25 to 2.33 Å in the perfect crystal.", "r²SCAN": 0.07, "HSE06": 0.06, "PBEsol": 0.08}, {"member": "Ge_Y–Si_Y(-2)", "note": "The Ge has 2 O at 1.95 to 1.97 Å and 1 Si at 2.58 Å. The empty site of Y is of kind 2 of 2, which has 6 O at 2.25 to 2.33 Å in the perfect crystal. The site of Y that holds Ge is of kind 2 of 2, which has 6 O at 2.25 to 2.33 Å in the perfect crystal.", "r²SCAN": -2.88, "HSE06": -2.91, "PBEsol": -2.65}, {"member": "Ge_Y–Si_Y(0)", "note": "The Ge has 3 O at 1.89 to 2.04 Å. The site of Y that holds Si is of kind 2 of 2, which has 6 O at 2.25 to 2.33 Å in the perfect crystal. The site of Y that holds Ge is of kind 1 of 2, which has 6 O at 2.28 Å in the perfect crystal.", "r²SCAN": -1.77, "HSE06": -1.81, "PBEsol": -1.62}, {"member": "Ge_Y–Zr_Y(-2)", "note": "The Ge has 2 O at 1.99 to 2.04 Å. The site of Y that holds Ge is of kind 2 of 2, which has 6 O at 2.25 to 2.33 Å in the perfect crystal. The site of Y that holds Zr is of kind 1 of 2, which has 6 O at 2.28 Å in the perfect crystal.", "r²SCAN": -3.92, "HSE06": -4.0, "PBEsol": -3.55}, {"member": "Ge_Y–Zr_Y(0)", "note": "The Ge has 3 O at 2.00 to 2.06 Å. The site of Y that holds Ge is of kind 1 of 2, which has 6 O at 2.28 Å in the perfect crystal. The site of Y that holds Zr is of kind 2 of 2, which has 6 O at 2.25 to 2.33 Å in the perfect crystal.", "r²SCAN": -1.57, "HSE06": -1.57, "PBEsol": -1.42}, {"member": "Ge_Y–v_O(+1)", "note": "The Ge has 3 O at 1.92 to 1.96 Å. The site of Y that holds Ge is of kind 2 of 2, which has 6 O at 2.25 to 2.33 Å in the perfect crystal.", "r²SCAN": -1.34, "HSE06": -1.37, "PBEsol": -1.23}, {"member": "Ge_Y–v_O(+3)", "note": "The Ge has 4 O at 1.79 to 1.84 Å. The site of Y that holds Ge is of kind 2 of 2, which has 6 O at 2.25 to 2.33 Å in the perfect crystal.", "r²SCAN": 0.5, "HSE06": 0.52, "PBEsol": 0.48}, {"member": "Ge_Y–v_O(-1)", "note": "The Ge has 2 O at 1.91 to 1.92 Å and 2 Y at 3.00 to 3.01 Å. The empty site of Y is of kind 2 of 2, which has 6 O at 2.25 to 2.33 Å in the perfect crystal.", "r²SCAN": -2.89, "HSE06": -2.94, "PBEsol": -2.58}, {"member": "Ge_Y–v_O(-3)", "note": "The Ge has 1 O at 1.94 Å and 2 Y at 2.81 to 2.88 Å. The empty site of Y is of kind 2 of 2, which has 6 O at 2.25 to 2.33 Å in the perfect crystal.", "r²SCAN": -4.91, "HSE06": -5.0, "PBEsol": -4.42}, {"member": "Ge_Y–v_Y(-2)", "note": "The Ge has 4 O at 1.76 to 1.82 Å. The empty site of Y is of kind 1 of 2, which has 6 O at 2.28 Å in the perfect crystal. The site of Y that holds Ge is of kind 2 of 2, which has 6 O at 2.25 to 2.33 Å in the perfect crystal.", "r²SCAN": -0.81, "HSE06": -0.81, "PBEsol": -0.78}], "agreement": {"margin": 0.1, "all methods": {"on_each_member's_sign": {"agree": 26, "disagree": 0, "too_close_to_tell": 3}, "on_each_pair's_order": {"agree": 390, "disagree": 0, "too_close_to_tell": 16}}, "HSE06 against r²SCAN": {"on_each_member's_sign": {"agree": 26, "disagree": 0, "too_close_to_tell": 3}, "on_each_pair's_order": {"agree": 391, "disagree": 0, "too_close_to_tell": 15}, "mean_difference": -0.0221, "mean_absolute_difference_as_percent_of_the_mean_size": 1.7, "mean_absolute_difference_in_changes_between_members_as_percent_of_their_mean_size": 2.2}, "PBEsol against r²SCAN": {"on_each_member's_sign": {"agree": 26, "disagree": 0, "too_close_to_tell": 3}, "on_each_pair's_order": {"agree": 390, "disagree": 0, "too_close_to_tell": 16}, "mean_difference": 0.142, "mean_absolute_difference_as_percent_of_the_mean_size": 8.8, "mean_absolute_difference_in_changes_between_members_as_percent_of_their_mean_size": 9.1}}}]}